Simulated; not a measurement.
{"material": "I-43d Bi₄Ge₃O₁₂(100) on Fm-3m Rb₂TeCl₆(100)", "family": "junctions of semiconductors and insulators", "design": {"substrate": "Rb2TeCl6", "film": "Bi4Ge3O12", "fit": 1}, "method": "One abrupt interface between two stoichiometric slabs in vacuum, at 0 K, with the film strained to the substrate. Indices are on the axes of each space group's standard setting. Each crystal was relaxed beforehand in r²SCAN+rVV10 in VASP. The learned potential PET-MAD ranked its faces and endings, and with D3 chose the arrangement, and but for magnetic metals and some other magnets set the film's thinning and inner displacements and each slab's far face, which DFT holds as they are. r²SCAN+rVV10 in our DFT code (PAW, 480 eV, dipole correction) relaxed up to 6 Å on each side of the interface, and the same atoms of each slab alone, for up to three pairs of endings. The values are those of the pair with the highest work of separation less the cost of its two cuts, which is the potential's less what the bare slabs gain in DFT. That pair's bare film is then compared, by its shape, with a table, made once beforehand, of the substrates that this library's calculations relaxed for the same cut of its face. Here the most like of them lies clearly above the lowest in a cell that tiles this one, of those with no more paired anions. So the film is also started from that lowest slab, strained to fit, and relaxed and run in the same way as the search's. It ends 0.10 J/m² lower, so the work of separation, the film's bare levels and the dipole are that film's. The field that carries the film's band edges to the interface in the joined cell is still fitted with the search's own film. Band edges are those of the unstrained bulk crystals in HSE06, plus any spin–orbit shift, lined up by the atoms' potentials in each slab's middle, and followed to the interface along any field there. The spin–orbit shifts of Bi₄Ge₃O₁₂ are HSE06's own, on that build. They're how far the whole zone's edges move, against the mean potential, when the coupling is turned on. The spin–orbit shifts of Rb₂TeCl₆ are from r²SCAN in VASP.", "check_against_measurements": {"summary": "The valence offsets were compared with published measurements on 103 pairs, whatever face was measured, and the conduction offsets on 40, many of them derived from measured gaps. They were 0.91 and 0.93 eV off (root mean square). Half of the valence offsets were within 0.38 eV, but 19 missed by over 1 eV, and the worst by 3.9 eV. Sorted afterwards, those with a face that is said to be made neutral by a partly filled plane, or with a warning of a field, did no better than predicting no change, and those with a gap of over 6 eV were about 1.2 eV off. The work and the dipole are unchecked. About a fifth of the library was added after this comparison: most of its magnets, ordered alloys and semimetals, every crystal of over 24 atoms, and those with Pr, Nd or a noble gas.", "properties": {"valence offset": {"bar": "missed, with a mean error in a change of 0.92 eV, against a bar of 0.35 and 1.76 for predicting no change", "least_change_taken_as_resolved": "0.95 eV"}, "conduction offset": {"bar": "missed, with a mean error in a change of 0.70 eV, against a bar of 0.35 and 1.42 for predicting no change", "least_change_taken_as_resolved": "0.95 eV"}}}, "known_limit": "Our DFT code often warns that a k-mesh, which is shifted off Γ, lacks the crystal's symmetry. For 107 bulk crystals with that warning, the HSE06 gaps were within 0.1 eV of VASP's. Its effect on the slabs is untested.", "warnings": ["Only those faces of Bi₄Ge₃O₁₂ that have small cells were tried, so it may have one of lower energy.", "Nothing tests how far the two crystals would react in time, or whether this interface could be grown. Other faces, endings or oxygen contents can give very different values."], "caution": "Some of these results are doubtful; see the notes after them.", "substrate": {"formula": "Rb2TeCl6", "space_group": "Fm-3m", "lattice_lengths_A": [10.144, 10.144, 10.144], "face": "(100)", "cells_in_the_ending": 1, "outer_planes_before_relaxing": "RbCl, TeCl₄ at 2.5 Å (the cut goes through a plane of Rb₂Cl₂, and leaves it partly filled, with RbCl)", "on_the_relaxed_bare_face": "each element's outermost atom lies at a depth of 0.0 Å for Cl, 0.6 Å for Rb and 2.6 Å for Te", "hse06_gap_eV": 3.07, "r2scan_rvv10_gap_without_spin_orbit_coupling_eV": 2.66, "spin_orbit_coupling_included": true, "bare_ionisation_energy_eV": 5.71, "bare_electron_affinity_eV": 2.63}, "film": {"formula": "Bi4Ge3O12", "space_group": "I-43d", "lattice_lengths_A": [10.468, 10.468, 10.468], "face": "(100)", "cells_in_the_ending": 1, "outer_planes_before_relaxing": "O, Ge at 1.3 Å, O₂ at 1.7 Å, Bi₂O₂ at 2.1 Å (the cut goes through a plane of GeO₄, and leaves it partly filled, with O)", "on_the_relaxed_bare_face": "each element's outermost atom lies at a depth of 0.0 Å for O, 0.4 Å for Bi and 0.8 Å for Ge", "note": "The lattice lengths are the unstrained crystal's, and the bare levels the strained film's.", "hse06_gap_eV": 4.44, "r2scan_rvv10_gap_without_spin_orbit_coupling_eV": 4.15, "spin_orbit_coupling_included": true, "bare_ionisation_energy_eV": 7.16, "bare_electron_affinity_eV": 2.72}, "fit": "1 cell of Bi₄Ge₃O₁₂(100) on 2 of Rb₂TeCl₆(100), with [001] along [001], in 102.9 Å² and 205 atoms; the film is strained by −3.1% and −3.1% in the plane and +1.9% along its normal", "values": {"valence_offset_eV": -1.29, "conduction_offset_eV": 0.08, "work_of_separation_J_per_m2": 0.32, "shortest_distance_across_A": 2.0, "interface_dipole_eV": null, "alignment": "between types I and II, as the two conduction edges are nearly level"}, "standard_errors": {}, "definitions": {"valence_offset_eV": "The film's valence edge less the substrate's.", "conduction_offset_eV": "The film's conduction edge less the substrate's.", "work_of_separation_J_per_m2": "The energy to part the interface into two relaxed slabs, with the film still strained.", "shortest_distance_across_A": "The shortest distance between an atom of the substrate and one of the film.", "interface_dipole_eV": "How far joining raises the film's levels against the substrate's, from where a common vacuum level puts them."}, "search": ["the learned potential PET-MAD, with D3's dispersion, relaxed 32 placings, and has a work of separation of 0.44 J/m² for this one, against its own bare slabs", "Rb₂TeCl₆ ends, before relaxing and in one cell of its face, in RbCl, TeCl₄ at 2.5 Å (the cut goes through a plane of Rb₂Cl₂, and leaves it partly filled, with RbCl)", "Bi₄Ge₃O₁₂ ends, before relaxing and in one cell of its face, in O, Ge at 1.3 Å, O₂ at 1.7 Å, Bi₂O₂ at 2.1 Å (the cut goes through a plane of GeO₄, and leaves it partly filled, with O)"], "other_endings": [], "bonding": "shortest distance across 2.00 Å (O–Te, the film's atom first); contacts within 1.17 times their covalent radii and 0.7 Å of both atoms' shortest: O–Te 1.0 per nm² at 2.00 Å, Bi–Cl 1.0 per nm² at 2.50 Å, O–Rb 1.9 per nm² at 2.73–3.14 Å, Ge–Rb 1.9 per nm² at 3.34–3.67 Å", "structure": {"cell_A": [[7.173, 7.173, 0.0], [-7.173, 7.173, 0.0], [0.0, 0.0, 56.0]], "symbols": "Cl Rb Te Cl Cl Cl Cl Cl Rb Rb Cl Te Cl Cl Cl Cl Cl Rb Rb Cl Te Cl Cl Cl Cl Cl Rb Rb Cl Te Cl Cl Cl Cl Rb Cl Cl Rb Te Cl Cl Cl Cl Cl Rb Rb Cl Te Cl Cl Cl Cl Cl Rb Rb Cl Te Cl Cl Cl Cl Cl Rb Rb Cl Te Cl Cl Cl Cl Rb Cl O Ge O O O O Bi Bi Ge O O O Bi Bi O O O O Ge Ge O O O O Bi Bi Ge O O O O Bi Bi O O O O Ge Ge O O O O Bi Bi Ge O O O O Bi Bi O O O O Ge Ge O O O O Bi Bi Ge O O O O Bi Bi O O O O Ge Ge O O O O Bi Bi Ge O O O O Bi Bi O O O O Ge Ge O O O O Bi Bi Ge O O O O Bi Bi O O O O Ge Ge O O O O Bi Bi Ge O O O Bi Bi O O O O Ge O", "substrate_atoms": 72, "positions_from_the_learned_potential_A": [[3.58, 3.59, 7.3], [3.58, 7.18, 7.9], [-3.59, 10.76, 9.9], [1.8, 5.4, 10.0], [-1.8, 8.94, 10.0], [-5.38, 8.95, 10.0], [5.37, 5.4, 10.0], [-0.0, 14.34, 12.52], [0.0, 3.58, 12.48], [3.59, 7.17, 12.57], [-3.58, 10.76, 12.44], [-0.0, 7.17, 15.07], [-1.8, 8.97, 15.07], [1.8, 5.38, 15.07], [5.38, 5.38, 15.07], [1.8, 1.8, 15.07], [3.59, 3.59, 17.61], [3.59, 7.17, 17.61], [-0.0, 10.76, 17.61], [-0.0, 7.17, 17.61], [3.59, 3.59, 20.15], [1.79, 5.38, 20.15], [-1.79, 8.96, 20.15], [1.79, 1.79, 20.15], [5.38, 5.38, 20.15], [0.19, 7.23, 22.74], [0.0, 3.68, 22.65], [3.54, 7.12, 22.73], [3.54, 3.57, 22.7], [-0.06, 14.16, 25.45], [-1.67, 9.03, 25.28], [2.04, 5.52, 25.55], [-1.74, 12.39, 25.09], [-5.39, 8.8, 25.29], [-0.16, 3.59, 26.81], [-2.66, 6.4, 28.1], [-3.59, 3.59, 7.3], [-3.59, 7.18, 7.9], [-3.59, 3.59, 9.9], [-5.37, 5.4, 10.0], [5.37, 8.94, 10.0], [1.8, 8.95, 10.0], [-1.8, 5.4, 10.0], [-0.0, 7.17, 12.52], [0.0, 10.75, 12.48], [-3.59, 7.17, 12.57], [3.59, 10.76, 12.44], [0.0, 0.0, 15.07], [5.38, 8.97, 15.07], [1.8, 12.55, 15.07], [-1.8, 5.38, 15.07], [1.8, 8.97, 15.07], [-3.59, 3.59, 17.61], [-3.59, 7.17, 17.61], [-0.0, 3.59, 17.61], [0.0, 0.0, 17.61], [-3.59, 3.59, 20.15], [-5.38, 5.38, 20.15], [5.38, 8.96, 20.15], [1.79, 8.96, 20.15], [-1.79, 5.38, 20.15], [0.16, 14.14, 23.01], [0.04, 10.63, 22.68], [-3.44, 7.21, 22.82], [3.56, 10.78, 22.68], [0.16, 7.3, 25.4], [5.3, 8.77, 25.07], [1.71, 12.43, 25.56], [-1.75, 5.42, 24.95], [1.86, 9.08, 25.14], [-0.13, 10.59, 27.87], [6.25, 6.61, 28.18], [3.55, 9.9, 48.7], [3.57, 10.14, 47.07], [1.84, 10.89, 46.45], [-1.34, 10.31, 46.93], [3.25, 5.9, 46.14], [3.91, 8.66, 46.09], [1.88, 7.41, 46.4], [5.25, 6.84, 46.4], [0.09, 10.7, 46.04], [-2.77, 4.17, 46.04], [-0.36, 1.15, 45.87], [0.3, 6.11, 45.84], [-4.24, 5.49, 45.24], [-2.61, 9.13, 45.33], [-4.64, 8.4, 45.69], [-2.42, 6.86, 45.28], [0.15, 9.27, 45.0], [-0.27, 12.26, 45.24], [-0.86, 6.36, 44.61], [1.01, 1.16, 44.83], [2.09, 7.56, 44.2], [5.09, 6.96, 44.24], [-0.6, 4.9, 43.68], [0.66, 2.57, 43.81], [1.78, 4.45, 43.77], [-1.68, 3.02, 43.87], [3.61, 7.3, 43.36], [-0.81, 7.52, 43.27], [-6.05, 7.05, 43.59], [-3.31, 4.6, 43.4], [-3.69, 10.16, 43.44], [-0.49, 12.73, 43.12], [0.71, 9.06, 42.92], [1.31, 11.49, 42.99], [-1.09, 10.33, 42.77], [3.24, 5.87, 42.41], [3.96, 8.74, 42.44], [-2.63, 10.04, 42.03], [-4.44, 4.62, 42.03], [1.45, 4.05, 41.65], [-1.43, 3.42, 41.65], [-4.15, 6.16, 41.28], [-2.99, 8.49, 41.28], [-5.38, 7.97, 41.17], [-1.76, 6.68, 41.17], [0.01, 3.74, 40.71], [-2.71, 11.16, 40.71], [2.74, 10.66, 40.71], [-0.24, 8.18, 40.71], [0.27, 13.64, 40.71], [2.96, 5.52, 40.25], [4.25, 9.13, 40.25], [2.44, 7.9, 40.14], [4.77, 6.74, 40.14], [0.33, 2.29, 39.77], [-0.3, 5.18, 39.77], [6.3, 6.43, 39.38], [0.9, 8.22, 39.38], [-4.98, 7.74, 39.0], [-2.17, 6.91, 39.0], [-0.61, 12.07, 38.59], [0.64, 9.75, 38.59], [1.81, 11.57, 38.49], [-1.79, 10.25, 38.49], [-3.57, 7.33, 38.04], [6.41, 7.53, 38.02], [0.79, 7.11, 38.02], [3.81, 4.51, 38.06], [3.39, 10.13, 38.06], [-0.64, 5.53, 37.6], [0.67, 1.94, 37.6], [1.17, 4.36, 37.5], [-1.14, 3.12, 37.5], [-3.99, 5.92, 37.08], [-3.16, 8.73, 37.09], [-2.67, 2.85, 36.71], [2.7, 4.62, 36.71], [1.45, 11.23, 36.32], [-1.43, 10.59, 36.32], [3.02, 6.16, 35.95], [4.18, 8.49, 35.94], [1.79, 7.97, 35.83], [5.41, 6.68, 35.83], [0.01, 10.91, 35.37], [-2.71, 3.99, 35.38], [2.74, 3.48, 35.37], [-0.24, 1.01, 35.37], [0.27, 6.46, 35.37], [-4.22, 5.52, 34.92], [-2.93, 9.13, 34.92], [-4.74, 7.9, 34.8], [-2.41, 6.74, 34.81], [0.43, 9.46, 34.49], [-0.3, 12.38, 34.48], [-0.87, 6.47, 34.05], [0.89, 1.08, 34.07], [2.25, 7.72, 33.63], [4.98, 6.91, 33.59], [-0.52, 4.95, 33.24], [0.64, 2.59, 33.24], [1.85, 4.48, 33.22], [-1.83, 3.25, 33.1], [3.67, 7.4, 32.5], [-0.83, 7.59, 32.73], [-6.42, 7.2, 32.66], [-3.28, 4.8, 32.63], [-3.84, 10.02, 32.72], [-0.66, 12.69, 32.35], [0.73, 9.07, 32.34], [1.21, 11.51, 32.27], [-1.16, 10.27, 32.54], [2.87, 5.98, 31.74], [3.61, 9.13, 31.9], [-2.55, 10.09, 31.51], [-4.54, 4.78, 31.36], [1.59, 3.86, 31.13], [-1.39, 3.64, 30.83], [-4.47, 6.43, 30.75], [-3.09, 8.69, 30.57], [-5.4, 8.54, 30.91], [-2.11, 6.74, 30.52], [0.2, 3.9, 30.08], [-2.21, 11.35, 30.38], [2.75, 10.88, 30.0], [-0.38, 8.09, 30.03], [3.7, 5.8, 29.7], [4.15, 9.28, 29.82], [2.34, 7.71, 29.39], [4.82, 7.22, 30.83], [0.52, 2.42, 29.21], [0.34, 5.45, 29.19], [0.71, 7.23, 28.99], [0.31, 7.69, 27.36]], "relaxed_positions_A": [[3.58, 3.59, 7.3], [3.58, 7.18, 7.9], [-3.59, 10.76, 9.9], [1.8, 5.4, 10.0], [-1.8, 8.94, 10.0], [-5.38, 8.95, 10.0], [5.37, 5.4, 10.0], [-0.0, 14.34, 12.52], [0.0, 3.58, 12.48], [3.59, 7.17, 12.57], [-3.58, 10.76, 12.44], [0.0, 7.17, 15.07], [-1.8, 8.97, 15.07], [1.8, 5.38, 15.07], [5.38, 5.38, 15.07], [1.8, 1.8, 15.07], [3.59, 3.59, 17.61], [3.59, 7.17, 17.61], [0.0, 10.76, 17.61], [0.0, 7.17, 17.61], [3.59, 3.59, 20.15], [1.79, 5.38, 20.15], [-1.79, 8.96, 20.15], [1.79, 1.79, 20.15], [5.38, 5.38, 20.15], [0.23, 7.22, 22.75], [-0.0, 3.71, 22.59], [3.54, 7.12, 22.68], [3.54, 3.58, 22.7], [-0.0, 14.17, 25.35], [-1.64, 9.03, 25.26], [2.07, 5.54, 25.63], [-1.69, 12.4, 25.01], [-5.36, 8.81, 25.2], [-0.15, 3.56, 26.78], [-2.68, 6.46, 28.1], [-3.59, 3.59, 7.3], [-3.59, 7.18, 7.9], [-3.59, 3.59, 9.9], [-5.37, 5.4, 10.0], [5.37, 8.94, 10.0], [1.8, 8.95, 10.0], [-1.8, 5.4, 10.0], [-0.0, 7.17, 12.52], [0.0, 10.75, 12.48], [-3.59, 7.17, 12.57], [3.59, 10.76, 12.44], [0.0, 0.0, 15.07], [5.38, 8.97, 15.07], [1.8, 12.55, 15.07], [-1.8, 5.38, 15.07], [1.8, 8.97, 15.07], [-3.59, 3.59, 17.61], [-3.59, 7.17, 17.61], [0.0, 3.59, 17.61], [0.0, 0.0, 17.61], [-3.59, 3.59, 20.15], [-5.38, 5.38, 20.15], [5.38, 8.96, 20.15], [1.79, 8.96, 20.15], [-1.79, 5.38, 20.15], [0.22, 14.13, 22.95], [0.05, 10.61, 22.64], [-3.38, 7.21, 22.77], [3.56, 10.78, 22.68], [0.18, 7.31, 25.41], [5.37, 8.77, 24.93], [1.76, 12.45, 25.49], [-1.72, 5.43, 24.95], [1.88, 9.09, 25.2], [-0.08, 10.61, 27.81], [6.18, 6.56, 28.23], [3.53, 9.9, 48.68], [3.55, 10.14, 47.05], [1.83, 10.89, 46.44], [-1.36, 10.31, 46.92], [3.24, 5.9, 46.12], [3.89, 8.66, 46.07], [1.87, 7.41, 46.39], [5.23, 6.84, 46.39], [0.08, 10.7, 46.02], [-2.79, 4.17, 46.02], [-0.38, 1.15, 45.85], [0.28, 6.1, 45.83], [-4.26, 5.48, 45.22], [-2.63, 9.13, 45.32], [-4.66, 8.39, 45.67], [-2.44, 6.86, 45.26], [0.14, 9.27, 44.98], [-0.28, 12.26, 45.23], [-0.88, 6.36, 44.59], [0.99, 1.16, 44.82], [2.07, 7.55, 44.19], [5.07, 6.96, 44.22], [-0.62, 4.9, 43.67], [0.64, 2.56, 43.8], [1.76, 4.44, 43.76], [-1.7, 3.02, 43.86], [3.59, 7.3, 43.34], [-0.83, 7.52, 43.26], [-6.07, 7.05, 43.58], [-3.33, 4.6, 43.39], [-3.71, 10.16, 43.43], [-0.51, 12.72, 43.1], [0.69, 9.06, 42.91], [1.29, 11.49, 42.98], [-1.11, 10.33, 42.76], [3.22, 5.87, 42.39], [3.95, 8.74, 42.43], [-2.65, 10.03, 42.01], [-4.46, 4.61, 42.02], [1.44, 4.05, 41.64], [-1.45, 3.42, 41.64], [-4.17, 6.16, 41.27], [-3.01, 8.49, 41.26], [-5.4, 7.97, 41.15], [-1.78, 6.68, 41.15], [-0.0, 3.73, 40.69], [-2.73, 11.16, 40.7], [2.72, 10.65, 40.69], [-0.26, 8.18, 40.69], [0.25, 13.63, 40.69], [2.94, 5.51, 40.24], [4.23, 9.13, 40.24], [2.42, 7.9, 40.12], [4.75, 6.74, 40.13], [0.31, 2.29, 39.75], [-0.32, 5.17, 39.75], [6.29, 6.42, 39.36], [0.88, 8.22, 39.36], [-4.99, 7.73, 38.99], [-2.19, 6.91, 38.98], [-0.62, 12.07, 38.57], [0.62, 9.75, 38.57], [1.8, 11.56, 38.47], [-1.8, 10.25, 38.47], [-3.59, 7.32, 38.03], [6.39, 7.53, 38.01], [0.77, 7.11, 38.01], [3.79, 4.51, 38.05], [3.37, 10.13, 38.05], [-0.66, 5.53, 37.58], [0.65, 1.93, 37.58], [1.15, 4.36, 37.48], [-1.16, 3.11, 37.48], [-4.01, 5.92, 37.07], [-3.18, 8.73, 37.07], [-2.69, 2.85, 36.69], [2.69, 4.62, 36.69], [1.44, 11.23, 36.3], [-1.45, 10.59, 36.3], [3.0, 6.16, 35.93], [4.16, 8.49, 35.93], [1.77, 7.97, 35.82], [5.39, 6.68, 35.82], [-0.0, 10.91, 35.36], [-2.73, 3.99, 35.36], [2.72, 3.48, 35.36], [-0.26, 1.01, 35.36], [0.25, 6.46, 35.36], [-4.24, 5.51, 34.91], [-2.94, 9.13, 34.9], [-4.75, 7.9, 34.79], [-2.42, 6.74, 34.79], [0.41, 9.47, 34.47], [-0.3, 12.39, 34.46], [-0.88, 6.47, 34.03], [0.88, 1.1, 34.06], [2.22, 7.71, 33.63], [4.94, 6.86, 33.59], [-0.55, 4.96, 33.2], [0.61, 2.62, 33.28], [1.84, 4.48, 33.2], [-1.84, 3.25, 33.09], [3.63, 7.38, 32.49], [-0.86, 7.61, 32.73], [-6.45, 7.23, 32.64], [-3.29, 4.8, 32.6], [-3.84, 10.05, 32.75], [-0.68, 12.69, 32.34], [0.71, 9.07, 32.33], [1.2, 11.5, 32.25], [-1.17, 10.28, 32.54], [2.82, 5.99, 31.7], [3.58, 9.12, 31.91], [-2.58, 10.09, 31.53], [-4.56, 4.77, 31.34], [1.58, 3.8, 31.12], [-1.4, 3.61, 30.84], [-4.52, 6.41, 30.73], [-3.12, 8.67, 30.61], [-5.43, 8.48, 30.85], [-2.1, 6.74, 30.52], [0.19, 3.89, 30.08], [-2.24, 11.34, 30.38], [2.76, 10.87, 29.98], [-0.4, 8.1, 30.04], [3.72, 5.8, 29.68], [4.15, 9.26, 29.83], [2.33, 7.72, 29.37], [4.81, 7.22, 30.86], [0.48, 2.43, 29.17], [0.3, 5.47, 29.24], [0.7, 7.23, 28.99], [0.26, 7.67, 27.37]], "largest_force_eV_per_A": 0.029}, "notes_on_the_results": {"warnings": ["Rb₂TeCl₆'s bare levels, and so the dipole, are those of its partly filled plane, and may be far from a real surface's. So may the line-up, where the crystals hardly bond.", "Alone, the slab of Bi₄Ge₃O₁₂ has states deep in its gap, as a face that isn't fully reconstructed does. Its bare levels, the dipole and the work may therefore be far from a real surface's, and so may the line-up where the crystals hardly bond.", "The joined cell has rearranged, moving an atom of Cl in Rb₂TeCl₆ by 2.8 Å and an atom of O in Bi₄Ge₃O₁₂ by 1.5 Å, and another search could end elsewhere.", "The crystals have begun to react or mix, and the values include that. These atoms have lost at least half of their shortest bonds to their own crystal, and are bonded to the other: 1 Cl of Rb₂TeCl₆ (from Te to Bi).", "Alone, the slab of Bi₄Ge₃O₁₂ has rearranged, moving an atom of O by 3.0 Å. Its bare levels are that slab's, and the work is measured against it.", "In the joined cell, through much of the slab of Bi₄Ge₃O₁₂, some distances between neighbours have changed by about 0.4 Å beyond any strain, so it may no longer have the structure that is named.", "The joined cell is the search's own, and wasn't started again from the lower bare film, so it may not be the lowest. A lower one would have a higher work, and could have another line-up and dipole.", "The comparison with measurements had each search's own bare slabs and joined cell, so it doesn't test a work that is found this way.", "The comparison with measurements had no search of the whole zone, and took every spin–orbit shift from r²SCAN, so it doesn't test how the edges of Bi₄Ge₃O₁₂ are found here."], "why_null": "Values of interface_dipole_eV that aren't known to be sound are left out."}, "run_times": ["structure search with the learned potential PET-MAD and D3 (205 atoms): 628 s on 16 vCPUs (Intel Xeon).", "r²SCAN+rVV10 potentials and edges of a bulk crystal in our DFT code, 2 runs (9 to 38 atoms): 5 to 28 s each on 16 vCPUs (AMD EPYC).", "HSE06 band edges of a bulk crystal in our DFT code (9 atoms): 7 s on 16 vCPUs (AMD EPYC).", "HSE06 band edges of a bulk crystal in our DFT code (38 atoms): 45 s on 60 vCPUs (AMD EPYC).", "r²SCAN+rVV10 relaxation of a slab in our DFT code, 3 runs (72 to 205 atoms): 77 to 859 s each on 16 vCPUs (Intel Xeon).", "r²SCAN+rVV10 single point of a slab in our DFT code, 3 runs (72 to 205 atoms): 47 to 238 s each on 16 vCPUs (Intel Xeon).", "r²SCAN+rVV10 relaxation of the film that starts from the table's slab in our DFT code (133 atoms): 224 s on 16 vCPUs (Intel Xeon).", "r²SCAN+rVV10 single point of the film that starts from the table's slab in our DFT code (133 atoms): 81 s on 16 vCPUs (Intel Xeon).", "HSE06 band edges of Rb₂TeCl₆, at listed points and over the zone, in our DFT code (9 atoms): 19 s on 16 vCPUs (AMD EPYC).", "HSE06 band edges of Bi₄Ge₃O₁₂, at listed points and over the zone, in our DFT code (38 atoms): 43 s on 16 vCPUs (AMD EPYC).", "HSE06 band edges of Bi₄Ge₃O₁₂ over the zone, without and with spin–orbit coupling, each started from r²SCAN, in our DFT code (38 atoms): 4,048 s on 16 vCPUs (Intel Xeon)."]}